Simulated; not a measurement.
{"series": "Adsorption of the fluorocarbons on GaN(0001), with OH on three in four of the top Ga atoms and H₂O on the rest", "what_changes": "the carbon frame", "about": "These values are gathered from the members' own records, and the series may have further members that aren't given here. A pair of members is compared in the methods that have both. The methods disagree on it if two put it in opposite orders, each by more than any stated margin, and it's otherwise too close to tell if one is within that margin. Signs are counted likewise. A percentage is null where the mean size is within the margin. Agreement between methods doesn't show that they're right.", "quantities": [{"quantity": "adsorption energy, in eV", "methods_and_checks": ["Plane-wave PAW DFT, with one adsorbate in a periodic slab's cell. A learned potential proposed the poses, r²SCAN+rVV10 relaxed the best, and the other functionals took its lowest structure, which they relaxed again on metals and left as it was elsewhere, so another form may be lower in them. Each value is for the lowest structure found in which the adsorbate stays whole, counted from the clean slab and the free adsorbate, and is negative for binding. A member that reacted in every start, or in effect in its lowest structure, is missing. Reactions weren't searched for and no barrier was calculated, so a member with no remark on a lower product may be only metastable too. Members can also differ in their cell, as each one's coverage shows, and unlike surfaces in their slab's thickness and in how fully they're ended."], "members": [{"member": "CF4", "note": "1.0 per nm²; no bond to the surface; counted from a metastable form of the clean slab; its class is unchecked against measurements", "r²SCAN+rVV10": -0.23, "rev-vdW-DF2": -0.15, "RPBE-D3": -0.12, "HSE06-D3": -0.14, "ωB97M-V": -0.21}, {"member": "C4F6", "note": "1.0 per nm²; no bond to the surface; counted from a metastable form of the clean slab; the search also met a lower product of a reaction, at -2.95 eV in r²SCAN+rVV10; its class is unchecked against measurements", "r²SCAN+rVV10": -0.51, "rev-vdW-DF2": -0.33, "RPBE-D3": -0.28, "HSE06-D3": -0.35, "ωB97M-V": -0.45}, {"member": "C4F8", "note": "1.0 per nm²; no bond to the surface; counted from a metastable form of the clean slab; its class is unchecked against measurements", "r²SCAN+rVV10": -0.41, "rev-vdW-DF2": -0.27, "RPBE-D3": -0.21, "HSE06-D3": -0.26, "ωB97M-V": -0.38}], "agreement": {"margin": 0.05, "all methods": {"on_each_member's_sign": {"agree": 3, "disagree": 0}, "on_each_pair's_order": {"agree": 3, "disagree": 0}}, "rev-vdW-DF2 against r²SCAN+rVV10": {"on_each_member's_sign": {"agree": 3, "disagree": 0}, "on_each_pair's_order": {"agree": 3, "disagree": 0}, "mean_difference": 0.133, "mean_absolute_difference_as_percent_of_the_mean_size": 34.8, "mean_absolute_difference_in_changes_between_members_as_percent_of_their_mean_size": 35.7}, "RPBE-D3 against r²SCAN+rVV10": {"on_each_member's_sign": {"agree": 3, "disagree": 0}, "on_each_pair's_order": {"agree": 3, "disagree": 0}, "mean_difference": 0.18, "mean_absolute_difference_as_percent_of_the_mean_size": 47.0, "mean_absolute_difference_in_changes_between_members_as_percent_of_their_mean_size": 42.9}, "HSE06-D3 against r²SCAN+rVV10": {"on_each_member's_sign": {"agree": 3, "disagree": 0}, "on_each_pair's_order": {"agree": 3, "disagree": 0}, "mean_difference": 0.133, "mean_absolute_difference_as_percent_of_the_mean_size": 34.8, "mean_absolute_difference_in_changes_between_members_as_percent_of_their_mean_size": 25.0}, "ωB97M-V against r²SCAN+rVV10": {"on_each_member's_sign": {"agree": 3, "disagree": 0}, "on_each_pair's_order": {"agree": 3, "disagree": 0}, "mean_difference": 0.0367, "mean_absolute_difference_as_percent_of_the_mean_size": 9.6, "mean_absolute_difference_in_changes_between_members_as_percent_of_their_mean_size": 14.3}}}]}